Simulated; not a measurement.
{"material": "amorphous As₄₈Se₅₂", "family": "chalcogenide glasses", "design": {"Ge": 0, "As": 48, "Sb": 0, "Si": 0, "Ga": 0, "chalcogens": {"Se": 100}}, "nominal_atomic_percent": {"As": 48, "Se": 52.0}, "method": "One small cell of this glass, which a learned potential quenched from the melt. r²SCAN-D3 in the DFT code relaxed the atoms without spin, in a cell whose volume the potential had set, and HSE06 was run on the result. A gap lies between a cell's highest filled and lowest empty levels at Γ. The gap without tail states leaves about four orbitals per hundred atoms out of each band. The formation energy is from the elements' crystals, with no correction. The quench is many orders of magnitude faster than any real melt's, and the glass has no hydrogen or pores, so a deposited film may be denser or lighter. This composition may crystallise or unmix when it is really melted. In tests r²SCAN-D3 lowered the potential's resting cells by 20 to 75 meV/atom, so the potential's structures are approximate.", "check_against_measurements": "None of these values has been checked against measurements.", "atoms_in_the_cell": {"As": 38, "Se": 41}, "shows_crystalline_order": false, "formation_energy_ev_per_atom": -0.011, "r2scan_gap_ev": 0.677, "r2scan_gap_without_tail_states_ev": 1.472, "hse06_gap_ev": 0.976, "hse06_gap_without_tail_states_ev": 1.946, "relaxation": {"converged": true, "steps": 17, "energy_change_ev": -2.389, "largest_force_left_ev_per_angstrom": 0.042}, "structure_from_the_learned_potential": {"cubic_cell_side_angstrom": 13.338, "positions_angstrom": {"As": [[11.986, 5.792, 0.871], [6.105, 5.65, 7.001], [6.293, 10.553, 5.688], [11.249, 2.826, 10.402], [1.367, 2.579, 11.393], [9.483, 10.188, 6.998], [4.954, 8.79, 6.822], [3.729, 2.784, 8.678], [2.526, 10.081, 1.263], [5.307, 7.503, 1.179], [3.462, 13.118, 4.356], [3.123, 8.31, 11.815], [4.45, 3.343, 3.138], [4.646, 1.816, 5.122], [1.152, 0.63, 4.434], [12.971, 10.865, 7.031], [11.912, 4.869, 6.958], [12.42, 2.893, 5.488], [12.655, 7.055, 4.584], [9.464, 13.028, 13.221], [7.732, 5.247, 0.967], [3.695, 0.031, 1.896], [7.611, 2.239, 10.116], [6.515, 2.203, 2.32], [5.784, 9.599, 9.035], [11.021, 9.562, 9.851], [10.165, 9.682, 0.046], [8.873, 11.317, 2.741], [11.075, 11.366, 5.466], [12.131, 1.197, 7.305], [1.84, 9.157, 8.91], [3.126, 9.884, 3.692], [4.736, 1.79, 12.087], [9.865, 3.735, 12.31], [12.286, 6.161, 10.693], [7.923, 3.864, 6.833], [6.789, 6.008, 9.394], [1.95, 6.87, 1.906]], "Se": [[0.367, 5.505, 12.54], [2.784, 2.252, 1.818], [2.798, 0.63, 11.259], [12.799, 8.487, 11.078], [3.078, 10.251, 7.068], [6.739, 0.909, 4.339], [1.585, 12.285, 1.451], [10.313, 0.198, 6.103], [6.283, 0.379, 10.908], [7.835, 4.068, 3.077], [11.336, 11.638, 12.616], [11.073, 8.455, 7.684], [1.381, 3.33, 9.088], [4.648, 3.79, 10.656], [5.45, 8.649, 12.376], [0.518, 8.782, 1.544], [3.147, 7.242, 9.624], [0.776, 13.092, 6.761], [7.746, 8.214, 9.234], [10.714, 9.814, 2.371], [8.884, 4.911, 8.78], [0.21, 5.374, 2.886], [0.51, 6.217, 6.491], [1.486, 2.787, 5.46], [2.652, 10.448, 10.789], [12.709, 1.222, 11.425], [8.162, 9.051, 5.363], [10.663, 5.821, 5.113], [9.897, 0.093, 2.21], [8.053, 11.021, 0.37], [5.438, 10.089, 3.171], [10.127, 6.136, 11.835], [2.908, 7.487, 4.029], [9.695, 1.035, 9.955], [11.282, 3.495, 0.883], [5.376, 5.205, 0.366], [7.656, 7.517, 1.761], [3.945, 4.646, 7.069], [6.917, 1.921, 7.807], [6.744, 11.563, 8.051], [12.192, 11.586, 9.17]]}}, "structure_relaxed_by_dft": {"cubic_cell_side_angstrom": 13.338, "positions_angstrom": {"As": [[11.863, 5.711, 0.703], [6.225, 5.403, 6.899], [6.358, 10.737, 6.129], [11.202, 2.687, 10.583], [1.437, 2.586, 11.464], [9.835, 10.344, 6.775], [5.109, 8.74, 6.966], [3.662, 2.786, 8.76], [2.358, 10.103, 1.103], [5.408, 8.131, 1.414], [3.261, 13.014, 4.438], [3.517, 8.309, 11.994], [4.191, 3.248, 3.09], [4.463, 1.677, 5.103], [0.974, 0.588, 4.565], [13.126, 11.219, 7.148], [11.973, 5.054, 6.571], [12.279, 2.981, 5.17], [13.07, 7.13, 4.199], [9.93, 13.111, 0.045], [7.403, 5.343, 1.008], [3.355, 13.248, 1.959], [7.681, 2.164, 10.182], [6.365, 2.332, 2.259], [5.926, 9.362, 9.235], [11.006, 9.829, 9.674], [9.947, 9.725, 0.194], [9.343, 11.541, 3.355], [11.196, 11.591, 5.122], [11.828, 1.588, 7.173], [1.972, 8.785, 9.036], [3.031, 9.741, 3.536], [4.678, 1.864, 12.202], [9.669, 3.477, 12.48], [11.768, 6.164, 10.531], [7.784, 3.437, 6.729], [7.061, 5.768, 9.237], [2.036, 6.758, 1.416]], "Se": [[0.021, 5.315, 12.152], [2.503, 2.144, 1.782], [2.854, 0.626, 11.174], [12.336, 8.396, 11.125], [3.016, 9.927, 7.159], [6.625, 0.973, 4.252], [1.219, 12.185, 1.506], [10.161, 0.244, 6.154], [6.509, 0.463, 11.388], [7.489, 4.229, 3.183], [11.534, 11.378, 12.713], [11.361, 8.631, 7.599], [1.265, 3.393, 9.174], [4.629, 3.802, 10.747], [5.694, 9.164, 12.552], [0.498, 8.617, 1.15], [3.638, 7.169, 9.815], [0.603, 0.112, 7.001], [7.931, 7.994, 9.019], [10.674, 9.72, 2.524], [9.08, 4.685, 8.365], [0.335, 5.276, 2.437], [0.769, 6.133, 6.078], [1.349, 2.876, 5.222], [2.475, 10.203, 10.98], [12.749, 1.263, 11.704], [8.219, 9.318, 5.342], [10.885, 6.338, 4.831], [10.43, 0.151, 2.364], [8.213, 11.404, 0.16], [5.366, 10.049, 3.0], [9.756, 5.85, 11.951], [2.888, 7.326, 3.648], [9.708, 0.866, 9.971], [11.06, 3.512, 1.122], [5.164, 5.187, 0.423], [7.663, 7.631, 1.917], [3.987, 4.669, 7.202], [6.645, 1.732, 8.044], [6.941, 11.389, 8.379], [12.711, 11.56, 9.499]]}}, "run_times": ["a learned potential's quench at 0.5 K/ps in LAMMPS, 4 melts to a run, 4 runs (400 atoms): 4,212 to 5,400 s each on 4 vCPUs (AMD EPYC, Intel Xeon).", "a learned potential's quench of 6 small cells in LAMMPS (79 atoms): 334 s on 4 vCPUs (AMD EPYC).", "r²SCAN-D3 relaxation, 6 runs (79 to 80 atoms): 153 to 408 s each on 16 vCPUs (AMD EPYC).", "r²SCAN-D3 single point, 6 runs (79 to 80 atoms): 9 to 13 s each on 16 vCPUs (AMD EPYC).", "HSE06 single point, 6 runs (79 to 80 atoms): 24 to 154 s each on 16 vCPUs (AMD EPYC, Intel Xeon)."]}